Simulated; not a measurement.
{"title": "Electromigration barriers: the Ti vacancy in TiSi2", "crystal": {"formula": "TiSi2", "structure": "C49", "space group": "Cmcm (63)", "r²SCAN conventional cell's edges in Å, and its angles": [3.527, 13.514, 3.565, 90.0, 90.0, 90.0]}, "method": "Plane-wave PAW DFT in our DFT code, in a periodic cell of 108 sites, at the perfect crystal's lattice at 0 K, with no spin–orbit coupling or zero-point energy. The learned potential PET-MAD proposed the starting structures, and gives none of the values. Structures and vibrations are r²SCAN's, without spin, with 0.25 eV of Gaussian smearing and k-points about 0.25 Å⁻¹ apart. Energies are single points on an interpolated mesh that is three times as fine, extrapolated from 0.15 eV of smearing to none, each with a search for lower electronic and magnetic states at 0.36 Å⁻¹. PBEsol and RPBE take those structures, scaled to their own volumes of the crystal. The smooth cutoff's middle is 360 eV in r²SCAN and 360 eV in the others. Each energy is corrected to zero pressure, by r²SCAN's stress and bulk modulus. The vibrations of the saddle of hop 3 were run separately, in 8 minutes on an H100, and aren't among its listed runs.", "lab_check": "This method missed its lab check. The main method differed from the measured values of 12 energies of vacancies' formation and migration by 12% on average; 5 elements' activation energies of self-diffusion by 3% on average; 5 elements' diffusion coefficients at high temperatures by a factor of 6.9 on average (all too low); 7 tracers' activation energies in compounds by 27% on average (5 too high); and 4 tracers' diffusion coefficients in compounds by a factor of 110 on average (all too low). Those are in Al, Co, Cu, Mo, MoSi2, Ni2Si, Ni3Al, NiAl, TiAl and W, and we found no firm value for Ru, Rh or Ir. Only the compounds' tracers were outside our limits. Compounds were taken as exactly stoichiometric, though a slight excess of one element can move their energies by more than these misses.", "our_tests": "In r²SCAN, in five or six crystals of high symmetry, cells of over twice the size moved 24 single defects' formation energies by 2% on average (0.13 eV at most), and 10 vacancies' barriers by 2% (0.08 eV). One of those cells' 9 searches for an interstitial missed its lowest form, by 0.2 eV. Denser k-points moved such energies by under 1% on average, and prefactors by up to threefold. A second search, on another potential, repeated 20 of 20 defects' barriers, and VASP's single points differed on 13 by under 1% on average (0.04 eV at most). A search can still miss a lower form or route. ", "about": "As this defect travels it carries 1 Ti atom the other way. A migration barrier is the highest saddle of the lowest route found on which the defect advances without end, over the lowest form that has the same atoms, which needn't lie on that route. How much it carries depends on its number too, so the activation energy adds its formation energy, with atoms taken from or given to the bulk. That is an effective energy at 300 °C, with the chemical potentials that the bulk's single defects set at the exact composition. Rates are from classical harmonic transition-state theory, with the forms in equilibrium with each other, and are poor for barriers under about 0.15 eV. All methods use r²SCAN's vibrations of all the free atoms, in which any mode under 1.0 THz counts as that, but for a saddle's unstable one. Diffusion is that of a walk on the listed hops. A hop with no prefactor of its own takes that of r²SCAN's limiting one, and a form with no vibrations of its own takes the entropy of r²SCAN's lowest. The walk's count of parallel paths can be threefold off. The temperatures stand for a working chip, an accelerated test and the hottest step in making its wiring, at zero pressure. The current's force isn't calculated here. Lengths are in Å, volumes in Å³, charges in e and moments in μB. Bader charges are rough, and are left out where the program found their basins unstable.", "search": {"about": "The potential tried hops of near atoms of either element into an empty site, and of two in a chain where one alone fell back. The defect had to stay within about 5 Å across, with at most three further misplaced atoms or empty sites. It sought no saddle over 7 eV. r²SCAN screened the likely hops by single points, and refined the lowest routes by climbing-image elastic bands.", "on the potential": {"forms": 58, "elastic bands": 337}, "in r²SCAN": {"single points": 17, "relaxations": 5, "elastic bands": 6}}, "effective formation energy of its lowest form, eV": {"r²SCAN": 0.9, "PBEsol": 1.05, "RPBE": 0.81, "spread": "0.24 eV, or 26% of their mean size"}, "supercell": [[10.5808, 0.0, 0.0], [0.0, 0.0, 10.6955], [0.0, -13.514, 0.0]], "perfect crystal, in r²SCAN": {"Si": {"mean Bader charge": -0.62, "mean Bader volume": 16.35}, "Ti": {"mean Bader charge": 1.25, "mean Bader volume": 9.8}}, "forms, with energies over each method's lowest": [{"form": 1, "energy, eV": {"r²SCAN": 0.0, "PBEsol": 0.0, "RPBE": 0.0}, "in r²SCAN": {"parts": [{"part": "Ti vacancy", "neighbours": {"Si": "4 at 2.44, 2 at 2.57, 2 at 2.59, 2 at 2.73"}, "neighbours in the perfect cell": {"Si": "4 at 2.58, 4 at 2.66, 2 at 2.81"}, "neighbours' mean Bader charges": {"Si": -0.5}}], "structure": {"elements, in order": "Si72Ti35", "positions": [[1.7635, -0.786, 2.6738], [1.7635, -12.7282, 0.8882], [1.7635, -10.121, 2.6738], [1.7635, -3.4832, 0.9277], [1.7635, -0.8042, 6.2354], [1.7635, -12.7282, 4.4593], [1.7635, -10.1178, 6.2324], [1.7635, -3.4834, 4.4201], [1.7635, -0.804, 9.8076], [1.7635, -12.7335, 8.0215], [1.7635, -10.1178, 9.8108], [1.7635, -3.3681, 8.0216], [3.4934, -7.4705, 2.6739], [3.4144, -5.875, 0.9504], [3.5009, -3.4429, 2.6738], [3.5289, -10.1382, 0.8961], [3.5326, -7.4913, 6.2095], [3.4146, -5.8751, 4.3975], [3.5234, -3.369, 6.2425], [3.5289, -10.1382, 4.4516], [3.5326, -7.4912, 9.8338], [3.5423, -5.9733, 8.0217], [3.5234, -3.3689, 9.8007], [3.5232, -10.1335, 8.0216], [5.2836, -0.8123, 2.6738], [5.2877, -12.7347, 0.8951], [5.2892, -10.135, 2.6739], [5.2924, -3.3874, 0.8962], [5.2879, -0.7925, 6.2366], [5.2877, -12.7348, 4.4525], [5.2885, -10.1274, 6.238], [5.2924, -3.3875, 4.4514], [5.2879, -0.7925, 9.8064], [5.289, -12.7258, 8.0215], [5.2885, -10.1274, 9.8052], [5.2862, -3.391, 8.0216], [7.0539, -7.5634, 2.6739], [7.0539, -5.9851, 0.8904], [7.0539, -3.3755, 2.6738], [7.0539, -10.1384, 0.888], [7.0539, -7.5537, 6.2433], [7.0538, -5.9852, 4.4574], [7.0539, -3.3784, 6.2342], [7.0539, -10.1384, 4.4596], [7.0539, -7.5536, 9.7999], [7.0538, -5.9632, 8.0216], [7.0539, -3.3785, 9.8089], [7.0539, -10.1422, 8.0216], [8.8243, -0.8122, 2.6738], [8.8201, -12.7346, 0.8951], [8.8186, -10.1349, 2.6738], [8.8155, -3.3875, 0.8962], [8.8199, -0.7925, 6.2366], [8.8202, -12.7347, 4.4525], [8.8193, -10.1274, 6.238], [8.8154, -3.3875, 4.4515], [8.82, -0.7924, 9.8065], [8.8188, -12.7259, 8.0215], [8.8193, -10.1274, 9.8052], [8.8217, -3.391, 8.0216], [0.0336, -7.4704, 2.6738], [0.1123, -5.875, 0.9503], [0.026, -3.4431, 2.6737], [-0.002, -10.1382, 0.896], [-0.0056, -7.4914, 6.2095], [0.1124, -5.8751, 4.3975], [0.0035, -3.369, 6.2425], [-0.0019, -10.1382, 4.4516], [-0.0057, -7.4913, 9.8338], [-0.0154, -5.9734, 8.0216], [0.0036, -3.3689, 9.8007], [0.0038, -10.1335, 8.0216], [1.7635, -8.1461, 0.8781], [1.7634, -5.3537, 6.2659], [1.7635, -8.146, 4.4697], [1.7634, -5.3536, 9.7775], [1.7635, -8.1346, 8.0217], [3.5246, -12.1292, 2.6738], [3.5199, -1.4115, 0.895], [3.526, -12.1239, 6.2374], [3.5199, -1.4116, 4.4525], [3.526, -12.1239, 9.8056], [3.53, -1.3873, 8.0215], [5.2808, -5.3659, 2.6739], [5.2944, -8.1572, 0.902], [5.2874, -5.3737, 6.2311], [5.2944, -8.1572, 4.4458], [5.2874, -5.3737, 9.8121], [5.2861, -8.1498, 8.0216], [7.0539, -12.1291, 2.6738], [7.054, -1.3924, 0.889], [7.0539, -12.1257, 6.2391], [7.0539, -1.3924, 4.4585], [7.0539, -12.1257, 9.804], [7.0539, -1.3993, 8.0216], [8.8269, -5.366, 2.6739], [8.8134, -8.1572, 0.9019], [8.8203, -5.3738, 6.2311], [8.8134, -8.1572, 4.4457], [8.8204, -5.3737, 9.812], [8.8216, -8.1499, 8.0216], [0.0024, -12.1292, 2.6738], [0.0071, -1.4115, 0.895], [0.0011, -12.1239, 6.2374], [0.0072, -1.4117, 4.4525], [0.0011, -12.1239, 9.8056], [-0.0029, -1.3873, 8.0215]]}}}, {"form": 2, "energy, eV": {"r²SCAN": 3.56, "PBEsol": 3.48, "RPBE": 3.16}, "in r²SCAN": {"parts": ["Ti vacancy", "Si on Ti's site", {"part": "Ti on Si's site", "site's multiplicity and symmetry": "4, m2m"}], "the parts' distances from each other, from an antisite's lattice site": [3.57, 2.58, 2.58], "other atoms far off any site, with that distance": [["Ti", 0.75]]}}, {"form": 3, "energy, eV": {"r²SCAN": 3.61, "PBEsol": 3.51, "RPBE": 3.22}, "in r²SCAN": {"parts": ["Ti vacancy", "Si on Ti's site", {"part": "Ti on Si's site", "site's multiplicity and symmetry": "4, m2m"}], "the parts' distances from each other, from an antisite's lattice site": [3.53, 2.58, 2.58], "other atoms far off any site, with that distance": [["Ti", 0.67], ["Si", 0.61]]}}, {"form": 4, "energy, eV": {"r²SCAN": 3.91, "PBEsol": 3.62, "RPBE": 3.42}, "in r²SCAN": {"parts": ["Ti vacancy", "Si on Ti's site", {"part": "Ti on Si's site", "site's multiplicity and symmetry": "4, m2m"}], "the parts' distances from each other, from an antisite's lattice site": [3.53, 2.58, 2.58], "other atoms far off any site, with that distance": [["Si", 1.13], ["Si", 1.13], ["Ti", 0.67]]}}], "hops, with energies likewise": [{"hop": 1, "from form": 3, "to form": 4, "moves": ["Si goes 1.25 Å, from Si's site to off the sites"], "saddle, eV": {"r²SCAN": 3.94, "PBEsol": 3.67, "RPBE": 3.47}}, {"hop": 2, "from form": 1, "to form": 3, "moves": ["Si goes 2.92 Å, from Si's site to Ti's site", "Ti goes 2.3 Å, from Ti's site to Si's site"], "saddle, eV": {"r²SCAN": 4.23, "PBEsol": 4.02, "RPBE": 3.75}, "r²SCAN Vineyard prefactor from form 1, THz": 970.0}, {"hop": 3, "from form": 2, "to form": 1, "moves": ["Si goes 2.89 Å, from Ti's site to Si's site", "Ti goes 2.23 Å, from Si's site to Ti's site"], "saddle, eV": {"r²SCAN": 4.22, "PBEsol": 4.03, "RPBE": 3.74}, "r²SCAN Vineyard prefactor from form 1, THz": 600.0}, {"hop": 4, "from form": 2, "to form": 2, "moves": ["Si goes 2.38 Å, from Si's site to Ti's site", "Si goes 2.38 Å, from Ti's site to Si's site"], "saddle, eV": {"r²SCAN": 4.3, "PBEsol": 4.1, "RPBE": 3.81}, "r²SCAN Vineyard prefactor from form 1, THz": 430.0}, {"hop": 5, "from form": 1, "to form": 1, "moves": ["Ti goes 3.32 Å along about ⟨012⟩, from Ti's site to Ti's site"], "saddle, eV": {"r²SCAN": 5.04, "PBEsol": 4.87, "RPBE": 4.57}}, {"hop": 6, "from form": 1, "to form": 1, "moves": ["Ti goes 4.66 Å along about ⟨21-2⟩, from Ti's site to Ti's site", "Si swings aside and back"], "saddle, eV": {"r²SCAN": 6.63, "PBEsol": 6.83, "RPBE": 6.13}, "r²SCAN Vineyard prefactor from form 1, THz": 160.0}], "directions": {"along a": {"the hops in one period of r²SCAN's route, each in some orientation and sense": [2, 1, 1, 2], "limiting hop": {"r²SCAN": 2, "PBEsol": 2, "RPBE": 2}, "migration barrier, eV": {"r²SCAN": 4.23, "PBEsol": 4.02, "RPBE": 3.75, "spread": "0.48 eV, or 12% of their mean size"}, "activation energy, with its formation, eV": {"r²SCAN": 5.13, "PBEsol": 5.07, "RPBE": 4.56, "spread": "0.57 eV, or 12% of their mean size"}, "r²SCAN migration volume": 6.5, "rates": {"r²SCAN unstable mode, i THz": 2.2, "r²SCAN Vineyard prefactor from form 1, in the fixed cell, THz": 970.0, "prefactor with thermal expansion, as used, THz": 8900.0, "log10 of the passages over one such saddle each way, per second, over the number of defects in the lowest form": {"100 °C": {"r²SCAN": -41.1, "PBEsol": -38.3, "RPBE": -34.7, "spread": 6.4}, "300 °C": {"r²SCAN": -21.2, "PBEsol": -19.4, "RPBE": -17.0, "spread": 4.2}, "400 °C": {"r²SCAN": -15.7, "PBEsol": -14.1, "RPBE": -12.1, "spread": 3.6}}}, "log10 of the defect's own diffusion coefficient at 300 °C, in cm²/s": {"r²SCAN": -36.1, "PBEsol": -34.3, "RPBE": -31.9}, "limiting saddle, in r²SCAN": {"moving atoms": [{"element": "Si", "off the straight line": 0.69, "neighbours": {"Si": "2 at 2.36, 2 at 2.58, 1 at 2.95", "Ti": "1 at 2.46, 1 at 2.80"}, "Bader charge": -0.2, "Bader volume": 15.7}, {"element": "Ti", "off the straight line": 0.32, "neighbours": {"Si": "1 at 2.46, 1 at 2.48, 1 at 2.59, 1 at 2.64, 1 at 2.72, 1 at 2.76, 1 at 2.92", "Ti": "1 at 2.87, 1 at 2.89"}, "Bader charge": 1.23, "Bader volume": 11.1}], "structure": {"elements, in order": "Si72Ti35", "positions": [[1.7738, -0.7716, 2.6708], [1.7657, -12.6986, 0.8979], [1.7618, -10.1524, 2.6974], [1.7839, -3.1877, 0.7383], [1.773, -0.8057, 6.2331], [1.7731, -12.7267, 4.4678], [1.7659, -10.1276, 6.2636], [1.7921, -3.4695, 4.4491], [1.7624, -0.763, 9.8024], [1.7676, -12.715, 8.0189], [1.7722, -10.1045, 9.8301], [1.773, -3.3615, 8.0131], [3.4849, -7.7927, 2.7371], [1.8685, -5.201, 1.9462], [3.5545, -3.3623, 2.61], [3.5335, -10.1455, 0.9137], [3.5394, -7.4742, 6.2252], [3.5063, -5.9553, 4.2867], [3.5444, -3.3673, 6.2384], [3.5305, -10.1629, 4.4845], [3.5675, -7.2562, 10.0213], [3.531, -5.9813, 8.051], [3.5674, -3.3439, 9.7681], [3.5307, -10.1193, 8.0485], [5.3009, -0.7736, 2.6799], [5.3032, -12.7074, 0.8973], [5.2926, -10.1486, 2.703], [5.2782, -3.3872, 0.8629], [5.2963, -0.8086, 6.2357], [5.295, -12.7265, 4.4731], [5.2954, -10.1203, 6.2639], [5.3083, -3.4888, 4.4256], [5.3047, -0.7778, 9.8024], [5.2995, -12.7227, 8.022], [5.2924, -10.1286, 9.8182], [5.3123, -3.3474, 7.9954], [7.0317, -7.5101, 2.7089], [6.9153, -5.9292, 0.9519], [7.0493, -3.4215, 2.6905], [7.0645, -10.1598, 0.9069], [7.0643, -7.5, 6.2354], [6.9399, -5.8858, 4.4206], [7.0641, -3.3682, 6.2304], [7.0597, -10.1423, 4.4796], [7.0641, -7.5042, 9.8174], [7.0772, -5.9542, 8.0116], [7.0737, -3.3496, 9.794], [7.0562, -10.1336, 8.0384], [8.8233, -0.8394, 2.688], [8.8237, -12.7459, 0.9089], [8.817, -10.1423, 2.6966], [8.8246, -3.3938, 0.9114], [8.8306, -0.8029, 6.2356], [8.8278, -12.7484, 4.4606], [8.8217, -10.1292, 6.2587], [8.8329, -3.3961, 4.4492], [8.8185, -0.7912, 9.809], [8.8264, -12.726, 8.0251], [8.8239, -10.1297, 9.8168], [8.8184, -3.3841, 8.0038], [-0.0019, -7.556, 2.7228], [-0.0792, -6.0275, 0.8977], [0.0761, -3.4878, 2.6559], [0.0003, -10.1431, 0.9125], [-0.0016, -7.4954, 6.2469], [0.0902, -5.9174, 4.4089], [0.0166, -3.3787, 6.2337], [-0.0063, -10.1524, 4.479], [0.0048, -7.568, 9.8022], [0.0059, -5.9538, 8.0427], [-0.0273, -3.3562, 9.7854], [0.0101, -10.1276, 8.0378], [1.7551, -8.1606, 0.9175], [1.7927, -5.3668, 6.2417], [1.7532, -8.1929, 4.511], [1.7643, -5.3064, 9.8436], [1.7947, -8.1233, 8.0532], [3.5328, -12.1296, 2.6899], [3.5451, -1.3322, 0.8746], [3.5338, -12.1272, 6.2551], [3.5411, -1.4317, 4.4357], [3.5303, -12.1276, 9.8117], [3.534, -1.3624, 8.0129], [4.2625, -5.6807, 1.6848], [5.3334, -8.2207, 0.9003], [5.2898, -5.365, 6.2636], [5.3009, -8.1652, 4.4949], [5.3498, -5.3195, 9.727], [5.2811, -8.1301, 8.0617], [7.0667, -12.1419, 2.6916], [7.0514, -1.4087, 0.9096], [7.0615, -12.126, 6.2515], [7.053, -1.4048, 4.4622], [7.0619, -12.1282, 9.8136], [7.0707, -1.3735, 8.0182], [8.7697, -5.3834, 2.7017], [8.8082, -8.158, 0.9178], [8.8257, -5.3822, 6.2343], [8.8166, -8.1706, 4.4788], [8.7969, -5.3561, 9.8137], [8.8216, -8.1464, 8.0355], [-0.0004, -12.1356, 2.6868], [-0.0071, -1.3788, 0.8955], [0.0046, -12.1287, 6.2522], [0.033, -1.434, 4.4422], [0.0047, -12.1144, 9.8138], [0.0013, -1.3837, 8.0166]]}}}, "along b": {"the hops in one period of r²SCAN's route, each in some orientation and sense": [6, 5], "limiting hop": {"r²SCAN": 6, "PBEsol": 6, "RPBE": 6}, "migration barrier, eV": {"r²SCAN": 6.63, "PBEsol": 6.83, "RPBE": 6.13, "spread": "0.70 eV, or 11% of their mean size"}, "activation energy, with its formation, eV": {"r²SCAN": 7.53, "PBEsol": 7.89, "RPBE": 6.94, "spread": "0.94 eV, or 13% of their mean size"}, "r²SCAN migration volume": 22.1, "rates": {"r²SCAN unstable mode, i THz": 4.1, "r²SCAN Vineyard prefactor from form 1, in the fixed cell, THz": 160.0, "prefactor with thermal expansion, as used, THz": 290000.0, "log10 of the passages over one such saddle each way, per second, over the number of defects in the lowest form": {"100 °C": {"r²SCAN": -72.1, "PBEsol": -74.8, "RPBE": -65.3, "spread": 9.5}, "300 °C": {"r²SCAN": -40.8, "PBEsol": -42.6, "RPBE": -36.5, "spread": 6.1}, "400 °C": {"r²SCAN": -32.2, "PBEsol": -33.7, "RPBE": -28.4, "spread": 5.3}}}, "log10 of the defect's own diffusion coefficient at 300 °C, in cm²/s": {"r²SCAN": -54.9, "PBEsol": -56.7, "RPBE": -50.5}, "limiting saddle, in r²SCAN": {"moving atoms": [{"element": "Ti", "off the straight line": 0.81, "neighbours": {"Si": "1 at 2.23, 2 at 2.34, 1 at 2.53, 1 at 2.55"}}, {"element": "Si", "off the straight line": 1.03, "neighbours": {"Si": "1 at 2.20, 1 at 2.26, 1 at 2.36, 1 at 2.60", "Ti": "1 at 2.34, 1 at 2.56, 1 at 2.58"}}], "structure": {"elements, in order": "Si72Ti35", "positions": [[1.714, -0.4298, 2.7638], [1.7801, -12.674, 0.8407], [1.751, -10.0927, 2.6624], [1.5208, -4.0699, 0.7086], [1.7483, -0.7787, 6.2372], [1.7512, -12.5573, 4.5586], [1.7582, -10.1133, 6.2394], [1.8569, -3.5059, 4.4417], [1.9077, -0.9302, 9.941], [1.7486, -12.8191, 8.0828], [1.7508, -10.1245, 9.7979], [1.7502, -3.409, 7.9913], [3.482, -7.4381, 2.643], [3.4039, -5.8846, 0.8698], [4.6069, -2.8717, 2.7639], [3.5224, -10.124, 0.8878], [3.5306, -7.5049, 6.1777], [3.422, -5.859, 4.3811], [3.5166, -3.3892, 6.2803], [3.5277, -10.1147, 4.4529], [3.5271, -7.537, 9.7935], [3.5589, -5.9994, 7.9805], [3.383, -3.3025, 9.9122], [3.5189, -10.1412, 8.0259], [5.2327, -0.598, 2.6701], [5.2509, -12.7271, 0.8527], [5.288, -10.1116, 2.6648], [5.2621, -3.4209, 0.6683], [5.3098, -0.7862, 6.259], [5.2989, -12.684, 4.5018], [5.2827, -10.1266, 6.2378], [5.4011, -3.4786, 4.7279], [5.1698, -0.8891, 9.8843], [5.2975, -12.7895, 8.0674], [5.2859, -10.1287, 9.8018], [5.2672, -3.4017, 8.0522], [7.0383, -7.5512, 2.6549], [7.04, -5.988, 0.8666], [7.1533, -3.4085, 2.6659], [7.0446, -10.1326, 0.8796], [7.05, -7.581, 6.2189], [7.0522, -5.9952, 4.4449], [7.1295, -3.3747, 6.3046], [7.0468, -10.1333, 4.4604], [7.0446, -7.576, 9.7852], [7.0592, -5.997, 8.0015], [7.0917, -3.4047, 9.7708], [7.0453, -10.154, 8.0182], [8.8191, -0.804, 2.6783], [8.8045, -12.7325, 0.8954], [8.8038, -10.1236, 2.6693], [8.8333, -3.4256, 0.8708], [8.825, -0.8096, 6.2479], [8.8151, -12.7445, 4.4724], [8.8086, -10.1275, 6.2308], [8.852, -3.3909, 4.4512], [8.8132, -0.79, 9.8203], [8.8057, -12.7412, 8.029], [8.8044, -10.1405, 9.7938], [8.8485, -3.4054, 7.9987], [0.0347, -7.4955, 2.6625], [0.0226, -6.0241, 0.8525], [0.0385, -3.4894, 2.6627], [-0.0141, -10.134, 0.8828], [-0.0189, -7.5266, 6.1679], [0.1115, -5.8738, 4.3707], [0.0418, -3.3706, 6.1911], [-0.0144, -10.1241, 4.4549], [-0.0344, -7.5872, 9.7691], [-0.0712, -6.0282, 7.9598], [-0.0467, -3.3995, 9.73], [-0.0083, -10.1461, 8.0166], [1.7522, -8.1604, 0.8477], [1.757, -5.3837, 6.2483], [1.7633, -8.1439, 4.4526], [1.7136, -5.5219, 9.6004], [1.7543, -8.1497, 7.9828], [3.5301, -12.059, 2.7083], [2.3672, -2.5796, 2.1414], [3.5318, -12.1153, 6.2892], [3.5462, -1.3611, 4.532], [3.5174, -12.1138, 9.7829], [3.5176, -1.4159, 8.0211], [5.3126, -5.3527, 2.6568], [5.2839, -8.1515, 0.8818], [5.3052, -5.4226, 6.2494], [5.2923, -8.1492, 4.4334], [5.2784, -5.4079, 9.7764], [5.2849, -8.1559, 8.0051], [7.0589, -12.1081, 2.6714], [7.0258, -1.4182, 0.8972], [7.0608, -12.1213, 6.2567], [7.0633, -1.3991, 4.4709], [7.0586, -12.1217, 9.8129], [7.0555, -1.4013, 8.0427], [8.8394, -5.3915, 2.6577], [8.7947, -8.1635, 0.8863], [8.8181, -5.3796, 6.198], [8.8037, -8.1576, 4.4263], [8.7857, -5.4156, 9.7617], [8.8003, -8.1683, 7.9922], [-0.034, -12.0831, 2.6743], [-0.0074, -1.4281, 0.8957], [-0.0211, -12.1164, 6.2692], [0.0144, -1.3847, 4.4482], [-0.024, -12.116, 9.8063], [0.0126, -1.3983, 8.0469]]}}}, "along c": {"the hops in one period of r²SCAN's route, each in some orientation and sense": [4, 3, 3], "limiting hop": {"r²SCAN": 4, "PBEsol": 4, "RPBE": 4}, "migration barrier, eV": {"r²SCAN": 4.3, "PBEsol": 4.1, "RPBE": 3.81, "spread": "0.49 eV, or 12% of their mean size"}, "activation energy, with its formation, eV": {"r²SCAN": 5.2, "PBEsol": 5.16, "RPBE": 4.62, "spread": "0.58 eV, or 12% of their mean size"}, "r²SCAN migration volume": 7.6, "rates": {"r²SCAN unstable mode, i THz": 1.0, "r²SCAN Vineyard prefactor from form 1, in the fixed cell, THz": 430.0, "prefactor with thermal expansion, as used, THz": 5600.0, "log10 of the passages over one such saddle each way, per second, over the number of defects in the lowest form": {"100 °C": {"r²SCAN": -42.3, "PBEsol": -39.6, "RPBE": -35.7, "spread": 6.6}, "300 °C": {"r²SCAN": -22.1, "PBEsol": -20.3, "RPBE": -17.7, "spread": 4.4}, "400 °C": {"r²SCAN": -16.5, "PBEsol": -15.0, "RPBE": -12.8, "spread": 3.7}}}, "log10 of the defect's own diffusion coefficient at 300 °C, in cm²/s": {"r²SCAN": -36.8, "PBEsol": -35.1, "RPBE": -32.5}, "limiting saddle, in r²SCAN": {"moving atoms": [{"element": "Si", "off the straight line": 0.11, "neighbours": {"Si": "2 at 2.40, 1 at 2.44, 1 at 2.54, 1 at 2.64", "Ti": "1 at 2.51, 1 at 2.71"}, "Bader charge": -0.27, "Bader volume": 15.9}, {"element": "Si", "off the straight line": 0.11, "neighbours": {"Si": "2 at 2.40, 1 at 2.44, 1 at 2.55, 1 at 2.64", "Ti": "1 at 2.51, 1 at 2.71"}, "Bader charge": -0.27, "Bader volume": 15.9}], "structure": {"elements, in order": "Si72Ti35", "positions": [[1.7644, -0.7563, 2.6741], [1.7599, -12.69, 0.8913], [1.7555, -10.1259, 2.672], [1.7365, -3.2804, 0.8912], [1.7756, -0.8052, 6.239], [1.7643, -12.7132, 4.4663], [1.7667, -10.1237, 6.239], [1.7662, -3.4397, 4.4343], [1.7644, -0.7563, 9.804], [1.7643, -12.7132, 8.0118], [1.7555, -10.1259, 9.8061], [1.7663, -3.4397, 8.0437], [3.4876, -7.3579, 2.6012], [0.9079, -5.4764, 2.0903], [3.5268, -3.4207, 2.6784], [3.5151, -10.108, 0.8913], [3.5404, -7.4579, 6.2391], [3.4305, -5.9091, 4.3946], [3.5215, -3.3573, 6.239], [3.5265, -10.1317, 4.4507], [3.4876, -7.358, 9.8769], [3.4305, -5.909, 8.0835], [3.5268, -3.4207, 9.7997], [3.5265, -10.1317, 8.0274], [5.2917, -0.7934, 2.6791], [5.2866, -12.727, 0.8913], [5.2773, -10.111, 2.6666], [5.273, -3.4275, 0.8913], [5.278, -0.7904, 6.239], [5.2808, -12.7241, 4.458], [5.2815, -10.1128, 6.2391], [5.295, -3.3927, 4.4605], [5.2917, -0.7933, 9.799], [5.2808, -12.7241, 8.0201], [5.2773, -10.111, 9.8115], [5.295, -3.3927, 8.0175], [7.0425, -7.5467, 2.6887], [7.0985, -5.9965, 0.8913], [7.0434, -3.3766, 2.6788], [7.0375, -10.1421, 0.8913], [7.0454, -7.5488, 6.239], [7.0762, -5.9562, 4.4722], [7.0517, -3.3835, 6.2391], [7.0378, -10.1375, 4.4571], [7.0425, -7.5467, 9.7894], [7.0762, -5.9562, 8.0059], [7.0434, -3.3766, 9.7993], [7.0379, -10.1375, 8.021], [8.8109, -0.7866, 2.6747], [8.8008, -12.7142, 0.8913], [8.8054, -10.1446, 2.6778], [8.7785, -3.3817, 0.8913], [8.8201, -0.7895, 6.2391], [8.8116, -12.7243, 4.4591], [8.8111, -10.1365, 6.239], [8.818, -3.395, 4.4656], [8.8109, -0.7866, 9.8033], [8.8116, -12.7243, 8.0191], [8.8054, -10.1446, 9.8003], [8.818, -3.395, 8.0125], [-0.0515, -7.6039, 2.6358], [0.9075, -5.4767, -0.3071], [-0.0485, -3.3053, 2.6793], [-0.0144, -10.1582, 0.8913], [0.005, -7.5762, 6.2391], [0.0839, -6.0393, 4.4313], [0.0122, -3.3725, 6.2391], [-0.0026, -10.1497, 4.454], [-0.0515, -7.6041, 9.8423], [0.0839, -6.0393, 8.0469], [-0.0484, -3.3055, 9.7987], [-0.0026, -10.1497, 8.024], [1.7226, -8.1951, 0.8913], [1.7724, -5.3607, 6.239], [1.7745, -8.1661, 4.4653], [3.1104, -5.42, 11.5868], [1.7745, -8.1661, 8.0128], [3.5259, -12.1223, 2.6718], [3.5342, -1.3656, 0.8913], [3.5272, -12.1205, 6.239], [3.5203, -1.4009, 4.4424], [3.5259, -12.1223, 9.8063], [3.5203, -1.4009, 8.0357], [5.3443, -5.3827, 2.7275], [5.2805, -8.1157, 0.8913], [5.2832, -5.3798, 6.2391], [5.2792, -8.1446, 4.4489], [5.3443, -5.3827, 9.7506], [5.2792, -8.1446, 8.0292], [7.0416, -12.1272, 2.6787], [7.0458, -1.3847, 0.8913], [7.048, -12.1243, 6.2391], [7.0533, -1.3948, 4.4618], [7.0416, -12.1272, 9.7994], [7.0533, -1.3948, 8.0163], [8.8482, -5.3621, 2.6939], [8.7673, -8.203, 0.8913], [8.8499, -5.3856, 6.2391], [8.8124, -8.1587, 4.4586], [8.8483, -5.3621, 9.7841], [8.8124, -8.1587, 8.0195], [-0.0104, -12.135, 2.6762], [-0.0031, -1.3813, 0.8913], [-0.0031, -12.1222, 6.239], [0.0064, -1.385, 4.4639], [-0.0104, -12.135, 9.8019], [0.0064, -1.385, 8.0142]]}}}}, "for reference, copper's vacancy, calculated alike": {"migration barrier, eV": {"r²SCAN": 0.81, "PBEsol": 0.82, "RPBE": 0.69}, "activation energy, with its formation, eV": {"r²SCAN": 1.96, "PBEsol": 2.07, "RPBE": 1.68}}, "doubts": ["Some of these results are doubtful; see the notes after them."], "notes_on_the_results": {"doubts": ["The potential's search left paths untried or unsettled that might be lower along b."]}, "run_times": ["r²SCAN relaxation of the crystal, and its stresses in each functional, in our DFT code (6 atoms): 96 s on 16 vCPUs (AMD EPYC).", "r²SCAN relaxation in our DFT code (108 atoms): 10 s on 16 vCPUs (AMD EPYC).", "r²SCAN single point, with a search for lower electronic states, in our DFT code, 3 runs (107 to 108 atoms): 17 to 18 s each on one H200.", "PBEsol single point, with a search for lower electronic states, in our DFT code, 3 runs (107 to 108 atoms): 11 to 20 s each on one H200.", "RPBE single point, with a search for lower electronic states, in our DFT code, 4 runs (107 to 108 atoms): 13 to 21 s each on one H200.", "r²SCAN vibrations in our DFT code, 6 runs (107 to 108 atoms): 15 to 413 s each on one H200.", "search for forms and paths on a learned potential (107 atoms): 3,737 s on 16 vCPUs (AMD EPYC).", "r²SCAN single points on proposed structures in our DFT code, 3 runs (107 atoms): 13 to 18 s each on one H200.", "r²SCAN relaxation in our DFT code, 5 runs (107 atoms): 7 to 9 s each on one H200.", "r²SCAN climbing-image elastic band in our DFT code, 5 runs (107 atoms): 17 to 32 s each on one H200.", "r²SCAN climbing-image elastic band in our DFT code (107 atoms): 20 s on one H100.", "r²SCAN single point, with a search for lower electronic states, in our DFT code, 8 runs (107 atoms): 149 to 273 s each on 16 vCPUs (AMD EPYC).", "PBEsol single point, with a search for lower electronic states, in our DFT code, 8 runs (107 atoms): 108 to 121 s each on 16 vCPUs (AMD EPYC).", "RPBE single point, with a search for lower electronic states, in our DFT code, 7 runs (107 atoms): 91 to 138 s each on 16 vCPUs (AMD EPYC)."]}